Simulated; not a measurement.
{"material": "P6₃/mmc Pm(0001) on P3₁21 Te(10-10)", "family": "metals on semiconductors and insulators", "design": {"substrate": "Te", "film": "Pm", "fit": 1}, "method": "Our DFT code. r²SCAN+rVV10 with PAW at 480 eV and a dipole correction, on two stoichiometric slabs that meet at one interface, in vacuum. A metal's slab is about 12 Å thick, and another's about 18 to 22 Å, or less in the densest crystals. The learned potential PET-MAD, with D3, thins the strained film, relaxes each slab's far face, and searches the placings of a few stored endings. It moves a magnetic metal, and some other magnets, only as a whole, and those thin as a usual metal does. For up to three pairs of endings, DFT then relaxes up to 6 Å on each side of the interface, with the rest of the film rigid, and the same atoms of each slab alone. The values are those of the pair with the highest work of separation less the cost of its two cuts, which is the potential's less what the bare slabs gain in DFT. Band edges are the unstrained bulk crystals' in HSE06, plus spin–orbit shifts from r²SCAN in VASP where an element is as heavy as Cu (in a magnet, only with Se, Br, Te or I). They are lined up by the atoms' potentials in each slab's middle, and followed to the interface along any field there. Where a metal's carriers enter r²SCAN's own bands, they are read just behind the relaxed atoms. The crystals were relaxed once beforehand in VASP's r²SCAN+rVV10, and PET-MAD ranked their faces.", "check_against_measurements": {"summary": "The barriers were compared with published measurements on 249 pairs, whatever face was measured and with a pair's two barriers related by its measured gap, and were 0.45 eV off for electrons and 0.53 for holes (root mean square), with the largest misses on wide gaps. Their differences between two substrates under one metal beat predicting none, though for electrons only narrowly without the gaps of over 5 eV, but those between two metals on one substrate didn't: they were 0.44 eV off against 0.38, though 70% of those measured at 0.2 eV or more had the right sign. The works were compared with those of 62 pairs, mostly from liquid drops on ceramics or glass and then raised by 28% (the median by which the solid metals' calculated surface energies exceed their liquids' measured surface tensions), and were 0.76 J/m² too high on average, most of all on nitrides, SiC and diamond, and their differences were worse than predicting none (1.04 against 0.54 J/m²). The dipole is unchecked. Where two metals' barriers were calculated to differ by 0.65 eV or more, the measured difference was typically a third of that, so a ranking of metals is the calculation's, and may not hold in real contacts. The 25 electron barriers that were calculated at 0.6 eV or less, with 1.5 eV or more for holes, were 0.5 eV too low on average. About a fifth of the library was added after this comparison: most of its magnets, ordered alloys and semimetals, every crystal of over 24 atoms, and those with Pr, Nd or a noble gas. Eleven electron barriers with those metals, seven of them Cr's, were then 0.77 eV off, or 0.43 without Cr on BN, which was 2.2 eV too low. Three more were stopped unfinished.", "properties": {"electron barrier": {"bar": "missed, with an error in a change of substrate of 0.63 eV, against a bar of 0.40 and 1.31 for predicting no change", "least_change_taken_as_resolved": "0.65 eV"}, "hole barrier": {"bar": "missed, with an error in a change of substrate of 0.80 eV, against a bar of 0.40 and 1.71 for predicting no change", "least_change_taken_as_resolved": "0.8 eV"}}, "failed": {"a barrier's change between two metals on one substrate": "an error of 0.44 eV, against a bar of 0.40 and 0.38 for predicting no change", "work of separation": "an error in a change of 1.04 J/m², against a bar of 0.45 and 0.54 for predicting no change"}}, "known_limit": "Against measurements of liquid metals on crystals with a gap, this method's works of separation did worse than predicting no change. They are those of ideal, clean faces, and can be many times the measured ones, above all on diamond, SiC and nitrides.", "no_result": "In the learned potential PET-MAD the two crystals' atoms mix at once, so the search found no abrupt interface.", "run_times": ["r²SCAN+rVV10 potentials and edges of a bulk crystal in our DFT code (3 atoms): 4 s on 16 vCPUs (AMD EPYC).", "HSE06 band edges of a bulk crystal in our DFT code (3 atoms): 7 s on 16 vCPUs (AMD EPYC)."]}